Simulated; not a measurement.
{"series": "Adsorption of SiHCl3 on the Cl-ended (100) faces of Si and Ge", "what_changes": "the share of Ge", "about": "These values are gathered from the members' own records, and the series may have further members that aren't given here. A pair of members is compared in the methods that have both. The methods disagree on it if two put it in opposite orders, each by more than any stated margin, and it's otherwise too close to tell if one is within that margin. Signs are counted likewise. A percentage is null where the mean size is within the margin. Agreement between methods doesn't show that they're right.", "quantities": [{"quantity": "adsorption energy, in eV", "methods_and_checks": ["Plane-wave PAW DFT, with one adsorbate in a periodic slab's cell. A learned potential proposed the poses, r²SCAN+rVV10 relaxed the best, and the other functionals took its lowest structure, which they relaxed again on metals and left as it was elsewhere, so another form may be lower in them. Each value is for the lowest structure found in which the adsorbate stays whole, counted from the clean slab and the free adsorbate, and is negative for binding. A member that reacted in every start, or in effect in its lowest structure, is missing. Reactions weren't searched for and no barrier was calculated, so a member with no remark on a lower product may be only metastable too. Members can also differ in their cell, as each one's coverage shows, and unlike surfaces in their slab's thickness and in how fully they're ended."], "members": [{"member": "Si(100)-(2×1), with one Cl on each dimer atom", "note": "0.8 per nm²; no bond to the surface; its class is unchecked against measurements", "r²SCAN+rVV10": -0.27, "rev-vdW-DF2": -0.24, "RPBE-D3": -0.24, "HSE06-D3": -0.33, "ωB97M-V": -0.31}, {"member": "Si₀.₅Ge₀.₅(100)-(2×1), with one Cl on each dimer atom", "note": "0.8 per nm²; no bond to the surface; its class is unchecked against measurements", "r²SCAN+rVV10": -0.28, "rev-vdW-DF2": -0.25, "RPBE-D3": -0.26, "HSE06-D3": -0.36, "ωB97M-V": -0.32}, {"member": "Ge(100)-(2×1), with one Cl on each dimer atom", "note": "0.8 per nm²; no bond to the surface; its class is unchecked against measurements", "r²SCAN+rVV10": -0.27, "rev-vdW-DF2": -0.24, "RPBE-D3": -0.25, "HSE06-D3": -0.36, "ωB97M-V": -0.32}], "agreement": {"margin": 0.05, "all methods": {"on_each_member's_sign": {"agree": 3, "disagree": 0}, "on_each_pair's_order": {"agree": 0, "disagree": 0, "too_close_to_tell": 3}}, "rev-vdW-DF2 against r²SCAN+rVV10": {"on_each_member's_sign": {"agree": 3, "disagree": 0}, "on_each_pair's_order": {"agree": 0, "disagree": 0, "too_close_to_tell": 3}, "mean_difference": 0.03, "mean_absolute_difference_as_percent_of_the_mean_size": 11.0, "mean_absolute_difference_in_changes_between_members_as_percent_of_their_mean_size": null}, "RPBE-D3 against r²SCAN+rVV10": {"on_each_member's_sign": {"agree": 3, "disagree": 0}, "on_each_pair's_order": {"agree": 0, "disagree": 0, "too_close_to_tell": 3}, "mean_difference": 0.0233, "mean_absolute_difference_as_percent_of_the_mean_size": 8.5, "mean_absolute_difference_in_changes_between_members_as_percent_of_their_mean_size": null}, "HSE06-D3 against r²SCAN+rVV10": {"on_each_member's_sign": {"agree": 3, "disagree": 0}, "on_each_pair's_order": {"agree": 0, "disagree": 0, "too_close_to_tell": 3}, "mean_difference": -0.0767, "mean_absolute_difference_as_percent_of_the_mean_size": 28.0, "mean_absolute_difference_in_changes_between_members_as_percent_of_their_mean_size": null}, "ωB97M-V against r²SCAN+rVV10": {"on_each_member's_sign": {"agree": 3, "disagree": 0}, "on_each_pair's_order": {"agree": 0, "disagree": 0, "too_close_to_tell": 3}, "mean_difference": -0.0433, "mean_absolute_difference_as_percent_of_the_mean_size": 15.9, "mean_absolute_difference_in_changes_between_members_as_percent_of_their_mean_size": null}}}]}